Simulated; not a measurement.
{"formula": "Sr3InAlO6", "space_group": "R-3c", "property": "Bader charges", "method": {"name": "r²SCAN, with Bader's analysis of the density", "program": "our DFT code", "known_error": "In our tests on over 100 crystals, our DFT code's and VASP's mean charges of an element differed by 0.01 e in the median, and by about 0.3 e at most, in perchlorates, where our DFT code's match a calculation with all the electrons."}, "notes": ["A Bader charge is not an oxidation state: in a salt it's usually smaller, and in an alloy it also counts how the atoms share the space.", "Our own script averages the atoms' charges, and gives any maximum of the density on a bond between two like atoms of a non-metal or metalloid to those atoms.", "The remaining notes are on the crystal's structure and ground state.", "The gap in r²SCAN is typically 20 to 30% too narrow, by our tests."], "values": {"mean_charges_e": {"Sr": 1.59, "In": 1.81, "Al": 2.56, "O": -1.52}, "mean_basin_volumes_Å3": {"Sr": 16.0, "In": 13.1, "Al": 3.3, "O": 14.0}}, "structure": {"cell": {"a": 9.662, "c": 11.027}, "sites": [["Sr", "18e", 0.364, 0, 0.25], ["In", "6a", 0, 0, 0.25], ["Al", "6b", 0, 0, 0], ["O", "36f", 0.0201, 0.1694, 0.3922]], "relaxed_in": "r²SCAN", "starting_structure": "a guess, made by putting other elements into another crystal's structure, and relaxing or resizing it with learned potentials"}, "ground_state": {"method": "r²SCAN", "program": "our DFT code", "energy_above_hull_meV_per_atom": 9, "magnetic_order": "none"}, "run_times": {"this_property": ["Our DFT code, r²SCAN single point with Bader charges (22 atoms, 128 k-points): 23 s on 4 vCPUs (AMD EPYC)."]}}